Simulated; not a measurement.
{"formula": "Sr2GaCmO5", "space_group": "Fmmm", "property": "Bader charges", "method": {"name": "r²SCAN, with Bader's analysis of the density", "program": "our DFT code", "known_error": "In our tests on over 100 crystals, our DFT code's and VASP's mean charges of an element differed by 0.01 e in the median, and by about 0.3 e at most, in perchlorates, where our DFT code's match a calculation with all the electrons."}, "notes": ["Sites are numbered by element in the order of the structure's list, and are given only where an element's atoms differ by 0.05 e or more.", "A Bader charge is not an oxidation state: in a salt it's usually smaller, and in an alloy it also counts how the atoms share the space.", "Our own script averages the atoms' charges, and gives any maximum of the density on a bond between two like atoms of a non-metal or metalloid to those atoms.", "The values leave out spin–orbit coupling.", "The remaining notes are on the crystal's structure and ground state.", "Nearly all the compounds of Cm from which the hull is built are copies of like elements' compounds, so a missing competing phase is likelier than usual.", "The gap in r²SCAN is typically 20 to 30% too narrow, by our tests.", "With spin–orbit coupling a gap in r²SCAN is usually too narrow, so it needn't be nearer the real one than the gap without.", "r²SCAN can choose the wrong magnetic order, or give one to a crystal that really has none."], "structure": {"cell": {"a": 9.523, "b": 9.516, "c": 11.261}, "sites": [["Sr", "8f", 0.25, 0.25, 0.25], ["Sr", "8h", 0, 0.173, 0], ["Ga", "8i", 0, 0, 0.2477], ["Cm", "8g", 0.3218, 0, 0], ["O", "8e", 0.25, 0.25, 0], ["O", "16m", 0, 0.1416, 0.3571], ["O", "16n", 0.1506, 0, 0.1445]], "relaxed_in": "r²SCAN", "starting_structure": "a guess, made by putting other elements into another crystal's structure, with its cell estimated from like compounds, by learned potentials and a fit to DFT's volumes"}, "values": {"mean_charges_e": {"Sr": 1.59, "Ga": 1.82, "Cm": 2.06, "O": -1.41}, "charges_of_unlike_sites_e": {"Sr1": 1.62, "Sr2": 1.56}, "mean_basin_volumes_Å3": {"Sr": 15.9, "Ga": 8.6, "Cm": 16.8, "O": 14.1}}, "ground_state": {"method": "r²SCAN", "program": "our DFT code", "energy_above_hull_meV_per_atom": 11, "magnetic_order": "antiferromagnetic"}, "run_times": {"this_property": ["Our DFT code, r²SCAN single point with Bader charges (18 atoms, 144 k-points, spin-polarised): 50 s on 16 vCPUs (Intel Xeon)."]}}